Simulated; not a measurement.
{"reaction": "RhCl(CO)2 + N2H4 → Rh(NH2NH)(CO)2 + HCl", "what": "Protolysis in the gas: the NH2NH of N2H4 takes the place of Cl on Rh, and that leaves with its H.", "about": "One reaction of two uncharged molecules in the gas. The first is a precursor for atomic layer or chemical vapour deposition, a fragment of one or the product of its earlier exchanges, and the other a co-reactant, etchant, by-product or radical that it may meet. Such reactions run where doses overlap, and are only analogues of those on a surface. The reaction was listed by rule, so the same pair may react faster in another way, and its molecules may never have been made. Each is taken as a monomer, though some, such as BH3 and many of Al's, dimerise. Formulas show which atoms are joined, and no multiple bonds.", "method": {"program": "PySCF 2.15.1, in Gaussian basis sets with density fitting. Elements beyond Kr have scalar-relativistic core potentials, and lighter ones no relativity.", "search": "The learned potential OrbMol-v2 searched each molecule's shapes, conformers and spins. It sought the path from random guesses with the bonds half made, and by drawing the free molecules together, and followed each saddle down on both sides. Isomers of one complex are taken to interconvert freely.", "structures": "The lowest few forms of each molecule and the lowest path's saddles were relaxed in ωB97X-D3(BJ), in def2-TZVP with def2-SVP on C and H. So were that path's intermediates, and the reactants' complex and the deepest one where the potential binds them by over 34 kJ/mol, in one whole spin. That functional also gave the harmonic vibrations (by finite differences), the dipoles, the Mayer bond orders and the Hirshfeld charges, whose free atoms are spherical, spin-restricted Hartree–Fock ones.", "energies": "Single points on those structures in def2-TZVPD, with no counterpoise correction. ωB97M-V is the main method, and each molecule has the spin that is lowest in it. Open shells are unrestricted, and so is a singlet saddle, pair's complex or molecule with a partly filled d shell, where ωB97X-D3(BJ) finds that lower. Those states were tested for stability only in that functional, from which the others start. The d⁰ molecules of Cr, Ru and Os were tested too, unless a doubt says otherwise, but are taken as open shells only where all four functionals prefer that by 8 kJ/mol or more, since exact exchange favours it. Other singlet molecules are restricted and untested. r²SCAN has no exact exchange, and usually puts barriers too low. Spin–orbit coupling is left out, but for the levels of free O, OH and halogen atoms, which are from separate first-order PBE0 runs in our DFT code.", "CCSD(T)": "On restricted Hartree–Fock orbitals with a frozen core, in def2-TZVPP, plus MP2's change on going to def2-QZVPP. It isn't extrapolated to a complete basis. Transition metals' outer s and p shells, and the d shells of Ga to Br and In to I, are correlated in these valence bases with no counterpoise correction, which overbinds their saddles and complexes (by up to 26 kJ/mol, or 39%, in a few tests in MP2).", "thermal_terms": "Ideal gases at 1 bar, of rigid rotors with unscaled harmonic vibrations, each in one conformer. The entropy of modes under about 100 cm⁻¹ is damped by Grimme's formula. All the methods share these terms.", "rates": "Transition-state theory from the free reactants over each saddle, with Eckart's tunnelling. That is in series with their meeting, as hard spheres 5 Å across, and with the products' parting, by detailed balance with such a meeting (or for a single product, with its falling apart at kT/h). They're forward rates, in the limit of high pressure, with any complex in a steady state. An error of 10 kJ/mol changes one eightfold at 300 °C. The shared entropies' error can be tenfold too, and isn't in the spread."}, "known_errors": ["Against measurements on small molecules, ωB97M-V missed three of our five marks. Its reaction enthalpies are off by 7 kJ/mol on average (8%) in 27 cases with no transition metal, which passed, and by 20 (24%) in 14 with one, which missed. Its 16 rates of abstraction are off threefold on average, which passed. Its 12 other rates are off twentyfold, and their changes between like cases by 106%, which missed. The worst are its only two of transition metals: Ti(NMe2)4 with NH3 is ten million times too slow, for no known reason, and Fe(CO)4 with H2, which changes spin, 20,000 times too fast. Its 20 activation energies are off by 7 kJ/mol (42%), which missed. In that order CCSD(T), which lacks that Ti case, is off by 6%, 16%, elevenfold, eightfold and 21%. Four more cases have no calculated rate. Nearly all the rates are of silanes and germanes, and none is of Mo, W, Ru, Rh or Ir, nor of an exchange between centres, a silylation, an addition to an oxo or a transfer of O.", "In 47 random cases with a rate, most of them small, a separate search from other random starts gave one over ten times higher in 1 (2%), by 300,000 times, and over ten times lower in 2.", "DFT refines only the potential's lowest saddle for a stage, unless that fails. "], "molecules": {"RhCl(CO)2": {"spin": "singlet", "reacting_bonds": ["Rh–Cl 2.24 Å, order 0.84"], "charges_e": ["Rh +0.27"], "dipole_D": 3.4, "symmetry_number": 1}, "N2H4": {"spin": "singlet", "reacting_bonds": ["H–N 1.02 Å, order 0.99"], "dipole_D": 2.04, "symmetry_number": 2}, "Rh(NH2NH)(CO)2": {"spin": "singlet", "reacting_bonds": ["Rh–N 2.01 Å, order 0.72; summed over that group's 2 donor atoms, 1.17"], "charges_e": ["Rh +0.15"], "dipole_D": 3.92, "symmetry_number": 1}, "HCl": {"spin": "singlet", "reacting_bonds": ["H–Cl 1.28 Å, order 0.99"], "dipole_D": 1.26, "symmetry_number": 1}}, "reaction_enthalpy_at_298_K_kJ_mol": {"ωB97M-V": -4.6, "PW6B95-D3(BJ)": -6.8, "PBE0-D3(BJ)": -7.9, "r²SCAN-D4": -20.1, "CCSD(T)": -19.2, "range": "15.5 kJ/mol, 132% of their mean size", "signs": "agree"}, "of_which_zero_point_kJ_mol": -8.9, "reaction_entropy_at_298_K_J_mol_K": -28.9, "ωB97M-V_reaction_free_energy_at_1_bar_kJ_mol": {"100 °C": 6.1, "200 °C": 8.7, "300 °C": 11.2, "400 °C": 13.5}, "paths": [{"whole_spin": "singlet", "tries": 308, "path": "The lowest found. A lower one may exist.", "stages": [{"saddle_between": "the reactants' complex and an intermediate that of the reacting bonds has only the old H–N and the new Rh–N, by descents in DFT", "imaginary_mode_cm-1": "63i", "enthalpy_over_the_free_reactants_at_298_K_kJ_mol": {"ωB97M-V": -55.5, "PW6B95-D3(BJ)": -54.4, "PBE0-D3(BJ)": -59.1, "r²SCAN-D4": -66.1, "CCSD(T)": -58.8, "range": "11.7 kJ/mol, 20% of their mean size", "signs": "agree"}, "of_which_zero_point_kJ_mol": 7.6, "entropy_at_298_K_J_mol_K": -192.9, "parting": ["Rh–Cl 3.17 Å, order 0.17", "H–N 1.04 Å, order 0.84"], "forming": ["Rh–N 2.08 Å, order 0.44; summed over that group's 2 donor atoms, 0.89", "H–Cl 2.11 Å, order 0.19"], "other_bonds_between_the_two": ["Cl–H 2.11 Å, order 0.19"], "charge_on_the_first_reactants_atoms_e": -0.32, "structure_Å": "Rh 0.00 0.00 0.00; C -0.25 -0.09 -1.85; O -0.38 -0.17 -2.98; C -1.74 0.64 0.23; O -2.80 1.02 0.40; Cl 2.27 2.01 0.92; N 1.01 -0.40 1.77; H 1.42 0.49 2.12; H 0.85 -1.14 2.45; N 1.80 -0.79 0.66; H 2.54 -0.06 0.56; H 2.11 -1.76 0.69"}, {"no_barrier": "On the potential the free products can fall together into an intermediate with no barrier. ωB97X-D3(BJ) single points at 21 places on that approach, from +1 to -70 kJ/mol over those molecules in their lowest spins, show none over 4 kJ/mol, though one between two of them wouldn't show, and that functional and basis tend to bind more than ωB97M-V does."}], "lowest_complexes_found": [{"what": "the reactants' complex", "enthalpy_over_the_free_reactants_at_298_K_kJ_mol": {"ωB97M-V": -159.8, "PW6B95-D3(BJ)": -152.3, "PBE0-D3(BJ)": -157.6, "r²SCAN-D4": -162.0, "range": "9.7 kJ/mol, 6% of their mean size", "signs": "agree"}, "entropy_at_298_K_J_mol_K": -166.7, "parting": ["Rh–Cl 2.33 Å, order 0.69", "H–N 1.02 Å, order 0.97"], "forming": ["Rh–N 2.13 Å, order 0.41; summed over that group's 2 donor atoms, 0.44", "H–Cl 2.62 Å, order 0.05"], "charge_on_the_first_reactants_atoms_e": -0.21}, {"what": "an intermediate that of the reacting bonds has only the old H–N and the new Rh–N", "enthalpy_over_the_free_reactants_at_298_K_kJ_mol": {"ωB97M-V": -61.7, "PW6B95-D3(BJ)": -58.9, "PBE0-D3(BJ)": -69.2, "r²SCAN-D4": -73.7, "range": "14.8 kJ/mol, 22% of their mean size", "signs": "agree"}, "entropy_at_298_K_J_mol_K": -178.6, "parting": ["Rh–Cl 3.97 Å, order 0.04", "H–N 1.06 Å, order 0.81"], "forming": ["Rh–N 2.05 Å, order 0.49; summed over that group's 2 donor atoms, 0.98", "H–Cl 2.00 Å, order 0.26"], "other_bonds_between_the_two": ["Cl–H 2.00 Å, order 0.26"], "charge_on_the_first_reactants_atoms_e": -0.31}]}], "rates": {"°C": [100, 200, 300, 400], "log10_rate_constant_cm3_per_molecule_and_s": {"ωB97M-V": [-10.3, -10.6, -11.3, -11.9], "PW6B95-D3(BJ)": [-10.1, -10.6, -11.3, -11.9], "PBE0-D3(BJ)": [-9.9, -10.3, -10.9, -11.6], "r²SCAN-D4": [-9.4, -9.6, -10.3, -11.0], "CCSD(T)": [-9.4, -10.0, -10.9, -11.6], "range": [0.9, 1.0, 1.0, 0.9]}, "ωB97M-V_log10_chance_per_collision": [-0.9, -1.3, -2.0, -2.6], "ωB97M-V_limited_at_300_°C_by": "a saddle", "ωB97M-V_tunnelling_factor_at_the_highest_saddle": [1.0, 1.0, 1.0, 1.0]}, "doubts": ["Some of these results are doubtful; see the notes after them."], "notes_on_the_results": {"doubts": ["Its highest saddle lies below the free reactants in electronic energy, where transition-state theory overstates the rate. No barrier was sought on the way into the complex before it.", "At 100 °C and 1 bar a complex's free energy in ωB97M-V is 97 kJ/mol under both the free reactants' and the products'. So once collisions have cooled it the pair can be held there, and the products may come far more slowly than this rate, which counts only free reactants."]}, "run_times": ["search over shapes, conformers and spins, with the learned potential OrbMol-v2, 4 runs (2 to 10 atoms): 10 to 43 s each on 4 vCPUs (AMD EPYC, Intel Xeon).", "ωB97X-D3(BJ) relaxations and vibrations, and single points in four functionals, in PySCF (6 atoms): 1,873 s on 16 vCPUs (AMD EPYC).", "ωB97X-D3(BJ) relaxations and vibrations, and single points in four functionals, in PySCF, 2 runs (2 to 6 atoms): 8 to 35 s each on 4 vCPUs (AMD EPYC).", "ωB97X-D3(BJ) relaxations and vibrations, and single points in four functionals, in PySCF (10 atoms): 498 s on 8 vCPUs (AMD EPYC).", "search for a reaction's path, with the learned potential OrbMol-v2, 3 runs (12 atoms): 195 to 304 s each on 16 vCPUs (AMD EPYC, Intel Xeon).", "ωB97X-D3(BJ) saddle search and vibrations, and single points in four functionals, in PySCF (12 atoms): 2,160 s on 8 vCPUs (AMD EPYC).", "ωB97X-D3(BJ) single points along a path, in PySCF (12 atoms): 686 s on 8 vCPUs (AMD EPYC).", "ωB97X-D3(BJ) relaxation of a complex, its vibrations, and single points in four functionals, in PySCF, 2 runs (12 atoms): 628 to 1,018 s each on 8 vCPUs (AMD EPYC).", "CCSD(T) in a triple-zeta basis, and MP2 in that and a quadruple-zeta one, in PySCF, 2 runs (10 to 12 atoms): 1,053 to 2,212 s each on 16 vCPUs (AMD EPYC, Intel Xeon).", "CCSD(T) in a triple-zeta basis, and MP2 in that and a quadruple-zeta one, in PySCF (6 atoms): 564 s on 8 vCPUs (AMD EPYC).", "CCSD(T) in a triple-zeta basis, and MP2 in that and a quadruple-zeta one, in PySCF, 2 runs (2 to 6 atoms): 4 to 22 s each on 4 vCPUs (AMD EPYC)."]}